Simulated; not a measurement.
{"material": "P4/nmm BaHI(001) on Fm-3m MgO(100)", "family": "junctions of semiconductors and insulators", "design": {"substrate": "MgO", "film": "BaHI", "fit": 1}, "method": "One abrupt interface between two stoichiometric slabs in vacuum, at 0 K, with the film strained to the substrate. Indices are on the axes of each space group's standard setting. Each crystal was relaxed beforehand in r²SCAN+rVV10 in VASP. The learned potential PET-MAD ranked its faces and endings, and with D3 chose the arrangement, and but for magnetic metals and some other magnets set the film's thinning and inner displacements and each slab's far face, which DFT holds as they are. r²SCAN+rVV10 in our DFT code (PAW, 480 eV, dipole correction) relaxed up to 6 Å on each side of the interface, and the same atoms of each slab alone, for up to three pairs of endings. The values are those of the pair with the highest work of separation less the cost of its two cuts, which is the potential's less what the bare slabs gain in DFT. Band edges are those of the unstrained bulk crystals in HSE06, plus any spin–orbit shift from r²SCAN in VASP, lined up by the atoms' potentials in each slab's middle, and followed to the interface along any field there.", "check_against_measurements": {"summary": "The valence offsets were compared with published measurements on 103 pairs, whatever face was measured, and the conduction offsets on 40, many of them derived from measured gaps. They were 0.91 and 0.93 eV off (root mean square). Half of the valence offsets were within 0.38 eV, but 19 missed by over 1 eV, and the worst by 3.9 eV. Sorted afterwards, those with a face that is said to be made neutral by a partly filled plane, or with a warning of a field, did no better than predicting no change, and those with a gap of over 6 eV were about 1.2 eV off. The work and the dipole are unchecked. About a fifth of the library was added after this comparison: most of its magnets, ordered alloys and semimetals, every crystal of over 24 atoms, and those with Pr, Nd or a noble gas.", "properties": {"valence offset": {"bar": "missed, with a mean error in a change of 0.92 eV, against a bar of 0.35 and 1.76 for predicting no change", "least_change_taken_as_resolved": "0.95 eV"}, "conduction offset": {"bar": "missed, with a mean error in a change of 0.70 eV, against a bar of 0.35 and 1.42 for predicting no change", "least_change_taken_as_resolved": "0.95 eV"}}}, "known_limit": "Our DFT code often warns that a k-mesh, which is shifted off Γ, lacks the crystal's symmetry. For 107 bulk crystals with that warning, the HSE06 gaps were within 0.1 eV of VASP's. Its effect on the slabs is untested.", "warnings": ["Nothing tests how far the two crystals would react in time, or whether this interface could be grown. Other faces, endings or oxygen contents can give very different values."], "substrate": {"formula": "MgO", "space_group": "Fm-3m", "lattice_lengths_A": [4.185, 4.185, 4.185], "face": "(100)", "cells_in_the_ending": 1, "outer_planes_before_relaxing": "MgO, MgO at 2.1 Å", "on_the_relaxed_bare_face": "each element's outermost atom lies at a depth of 0.0 Å for O and 0.0 Å for Mg", "hse06_gap_eV": 6.69, "r2scan_rvv10_gap_without_spin_orbit_coupling_eV": 5.78, "spin_orbit_coupling_included": false, "bare_ionisation_energy_eV": 6.3, "bare_electron_affinity_eV": -0.39}, "film": {"formula": "BaHI", "space_group": "P4/nmm", "lattice_lengths_A": [4.715, 4.715, 7.7], "face": "(001)", "cells_in_the_ending": 1, "outer_planes_before_relaxing": "I, Ba at 1.3 Å, H₂ at 2.6 Å", "on_the_relaxed_bare_face": "each element's outermost atom lies at a depth of 0.0 Å for I, 1.4 Å for Ba and 2.7 Å for H", "note": "The lattice lengths are the unstrained crystal's, and the bare levels the strained film's.", "hse06_gap_eV": 3.49, "r2scan_rvv10_gap_without_spin_orbit_coupling_eV": 3.06, "spin_orbit_coupling_included": true, "bare_ionisation_energy_eV": 6.12, "bare_electron_affinity_eV": 2.63}, "fit": "2 cells of BaHI(001) on 5 of MgO(100), with [1-10] along [01-3], in 43.8 Å² and 126 atoms; the film is strained by −0.8% and −0.8% in the plane and +1.2% along its normal", "values": {"valence_offset_eV": 0.24, "conduction_offset_eV": -2.96, "work_of_separation_J_per_m2": 0.24, "shortest_distance_across_A": 3.46, "interface_dipole_eV": 0.06, "alignment": "straddling (type I), with the lower conduction edge in BaHI and the higher valence edge in BaHI"}, "standard_errors": {}, "definitions": {"valence_offset_eV": "The film's valence edge less the substrate's.", "conduction_offset_eV": "The film's conduction edge less the substrate's.", "work_of_separation_J_per_m2": "The energy to part the interface into two relaxed slabs, with the film still strained.", "shortest_distance_across_A": "The shortest distance between an atom of the substrate and one of the film.", "interface_dipole_eV": "How far joining raises the film's levels against the substrate's, from where a common vacuum level puts them."}, "search": ["the learned potential PET-MAD, with D3's dispersion, relaxed 32 placings, and has a work of separation of 0.33 J/m² for this one", "MgO ends, before relaxing and in one cell of its face, in MgO, MgO at 2.1 Å", "BaHI ends, before relaxing and in one cell of its face, in I, Ba at 1.3 Å, H₂ at 2.6 Å"], "other_endings": [], "bonding": "shortest distance across 3.46 Å (I–Mg, the film's atom first); contacts within 1.17 times their covalent radii and 0.7 Å of both atoms' shortest: none", "structure": {"cell_A": [[2.959, 5.918, 0.0], [-5.918, 2.959, 0.0], [0.0, 0.0, 56.0]], "symbols": "Mg O Mg O Mg O Mg O Mg O Mg O Mg O Mg O Mg O Mg O Mg O Mg O Mg O Mg O Mg O Mg O Mg O Mg O Mg O Mg O Mg O Mg O Mg O Mg O Mg O Mg O Mg O Mg O Mg O Mg O Mg O Mg O Mg O Mg O Mg O Mg O Mg O Mg O Mg O Mg O Mg O Mg O Mg O Mg O Mg O I Ba H H Ba I I Ba H H Ba I I Ba H H Ba I I Ba H H Ba I I Ba H H Ba I I Ba H H Ba I", "substrate_atoms": 90, "positions_from_the_learned_potential_A": [[-2.96, 2.96, 7.53], [-1.48, 4.44, 7.51], [-1.48, 4.44, 9.62], [-2.96, 2.96, 9.64], [-0.0, 5.92, 11.71], [-1.48, 4.44, 11.73], [-1.48, 4.44, 13.81], [-2.96, 5.92, 13.81], [-2.96, 2.96, 15.9], [-1.48, 4.44, 15.9], [-1.48, 4.44, 18.0], [-0.0, 2.96, 18.0], [-2.96, 2.96, 20.1], [-1.48, 4.44, 20.08], [-1.48, 4.43, 22.2], [-2.95, 2.96, 22.17], [-2.96, 2.95, 24.32], [-1.48, 4.44, 24.3], [-2.96, 5.92, 7.53], [-1.48, 7.4, 7.51], [-1.48, 7.4, 9.62], [-2.96, 5.92, 9.64], [-2.96, 2.96, 11.71], [-1.48, 7.4, 11.73], [-1.48, 7.4, 13.81], [-2.96, 8.88, 13.81], [-2.96, 5.92, 15.9], [-1.48, 7.4, 15.9], [-1.48, 7.4, 18.0], [-0.0, 5.92, 18.0], [-2.96, 5.92, 20.1], [-1.48, 7.4, 20.08], [-1.48, 7.4, 22.19], [-2.96, 5.91, 22.16], [-2.96, 5.92, 24.25], [-1.49, 7.39, 24.25], [2.96, 5.92, 7.53], [-4.44, 4.44, 7.51], [-4.44, 4.44, 9.62], [2.96, 5.92, 9.64], [-2.96, 5.92, 11.71], [-4.44, 4.44, 11.73], [-4.44, 4.44, 13.81], [0.0, 2.96, 13.81], [0.0, 0.0, 15.9], [-4.44, 4.44, 15.9], [-4.44, 4.44, 18.0], [-2.96, 2.96, 18.0], [-0.0, 0.0, 20.1], [-4.44, 4.44, 20.07], [-4.44, 4.44, 22.19], [0.0, 0.01, 22.16], [-5.91, 2.96, 24.25], [-4.44, 4.44, 24.28], [-0.0, 2.96, 7.53], [1.48, 4.44, 7.51], [1.48, 4.44, 9.62], [-0.0, 2.96, 9.64], [2.96, 5.92, 11.71], [1.48, 4.44, 11.73], [1.48, 4.44, 13.81], [0.0, 5.92, 13.81], [0.0, 2.96, 15.9], [1.48, 4.44, 15.9], [1.48, 4.44, 18.0], [-2.96, 5.92, 18.0], [-0.0, 2.96, 20.1], [1.48, 4.44, 20.07], [1.48, 4.44, 22.19], [-0.0, 2.96, 22.17], [0.01, 2.97, 24.32], [1.49, 4.45, 24.25], [-0.0, 5.92, 7.53], [-1.48, 1.48, 7.51], [-1.48, 1.48, 9.62], [-0.0, 5.92, 9.64], [-0.0, 2.96, 11.71], [-1.48, 1.48, 11.73], [-1.48, 1.48, 13.81], [-2.96, 2.96, 13.81], [0.0, 5.92, 15.9], [-1.48, 1.48, 15.9], [-1.48, 1.48, 18.0], [2.96, 5.92, 18.0], [0.0, 5.92, 20.1], [-1.48, 1.48, 20.08], [-1.48, 1.49, 22.2], [0.0, 5.92, 22.17], [0.0, 5.92, 24.27], [-1.47, 1.48, 24.3], [-0.76, 0.74, 48.49], [0.72, 3.7, 47.06], [-1.51, 2.96, 45.74], [-4.47, 4.44, 45.74], [-0.77, 0.75, 44.39], [0.72, 3.7, 43.11], [-0.76, 0.74, 40.66], [0.72, 3.7, 39.34], [-1.5, 2.96, 37.99], [-4.46, 4.44, 37.99], [-0.76, 0.74, 36.64], [0.72, 3.7, 35.32], [-0.76, 0.74, 32.86], [0.72, 3.7, 31.63], [-1.5, 2.96, 30.26], [-4.46, 4.44, 30.26], [-0.77, 0.75, 28.98], [0.69, 3.65, 27.56], [-2.24, 5.18, 48.49], [-3.72, 2.22, 47.06], [-2.99, 7.4, 45.74], [-0.03, 5.92, 45.74], [-2.25, 5.18, 44.39], [-3.72, 2.22, 43.11], [-2.24, 5.18, 40.66], [-3.72, 2.22, 39.34], [-2.98, 7.4, 37.99], [-0.02, 5.92, 37.99], [-2.24, 5.18, 36.64], [-3.72, 2.22, 35.32], [-2.24, 5.18, 32.86], [-3.72, 2.23, 31.63], [-2.98, 7.4, 30.24], [-0.02, 5.92, 30.25], [-2.23, 5.18, 28.98], [-3.69, 2.26, 27.56]], "relaxed_positions_A": [[-2.96, 2.96, 7.53], [-1.48, 4.44, 7.51], [-1.48, 4.44, 9.62], [-2.96, 2.96, 9.64], [-0.0, 5.92, 11.71], [-1.48, 4.44, 11.73], [-1.48, 4.44, 13.81], [-2.96, 5.92, 13.81], [-2.96, 2.96, 15.9], [-1.48, 4.44, 15.9], [-1.48, 4.44, 18.0], [0.0, 2.96, 18.0], [-2.96, 2.96, 20.1], [-1.48, 4.44, 20.1], [-1.48, 4.44, 22.2], [-2.96, 2.96, 22.2], [-2.96, 2.96, 24.31], [-1.48, 4.44, 24.35], [-2.96, 5.92, 7.53], [-1.48, 7.4, 7.51], [-1.48, 7.4, 9.62], [-2.96, 5.92, 9.64], [-2.96, 2.96, 11.71], [-1.48, 7.4, 11.73], [-1.48, 7.4, 13.81], [-2.96, 8.88, 13.81], [-2.96, 5.92, 15.9], [-1.48, 7.4, 15.9], [-1.48, 7.4, 18.0], [0.0, 5.92, 18.0], [-2.96, 5.92, 20.09], [-1.48, 7.4, 20.1], [-1.48, 7.4, 22.19], [-2.96, 5.91, 22.19], [-2.96, 5.92, 24.26], [-1.49, 7.39, 24.29], [2.96, 5.92, 7.53], [-4.44, 4.44, 7.51], [-4.44, 4.44, 9.62], [2.96, 5.92, 9.64], [-2.96, 5.92, 11.71], [-4.44, 4.44, 11.73], [-4.44, 4.44, 13.81], [0.0, 2.96, 13.81], [0.0, 0.0, 15.9], [-4.44, 4.44, 15.9], [-4.44, 4.44, 18.0], [-2.96, 2.96, 18.0], [-0.0, 0.0, 20.09], [-4.44, 4.44, 20.1], [-4.44, 4.44, 22.2], [0.0, 0.0, 22.19], [-5.91, 2.96, 24.26], [-4.44, 4.44, 24.32], [-0.0, 2.96, 7.53], [1.48, 4.44, 7.51], [1.48, 4.44, 9.62], [-0.0, 2.96, 9.64], [2.96, 5.92, 11.71], [1.48, 4.44, 11.73], [1.48, 4.44, 13.81], [0.0, 5.92, 13.81], [0.0, 2.96, 15.9], [1.48, 4.44, 15.9], [1.48, 4.44, 18.0], [-2.96, 5.92, 18.0], [-0.0, 2.96, 20.1], [1.48, 4.44, 20.1], [1.48, 4.44, 22.19], [-0.0, 2.96, 22.2], [0.0, 2.96, 24.31], [1.49, 4.45, 24.29], [-0.0, 5.92, 7.53], [-1.48, 1.48, 7.51], [-1.48, 1.48, 9.62], [-0.0, 5.92, 9.64], [-0.0, 2.96, 11.71], [-1.48, 1.48, 11.73], [-1.48, 1.48, 13.81], [-2.96, 2.96, 13.81], [0.0, 5.92, 15.9], [-1.48, 1.48, 15.9], [-1.48, 1.48, 18.0], [2.96, 5.92, 18.0], [0.0, 5.92, 20.1], [-1.48, 1.48, 20.1], [-1.48, 1.48, 22.2], [0.0, 5.92, 22.19], [0.0, 5.92, 24.28], [-1.48, 1.47, 24.35], [-0.76, 0.74, 48.55], [0.72, 3.7, 47.11], [-1.51, 2.96, 45.79], [-4.47, 4.44, 45.8], [-0.77, 0.75, 44.45], [0.72, 3.7, 43.17], [-0.76, 0.74, 40.71], [0.72, 3.7, 39.39], [-1.5, 2.96, 38.04], [-4.46, 4.44, 38.05], [-0.76, 0.74, 36.7], [0.72, 3.7, 35.38], [-0.76, 0.74, 32.92], [0.72, 3.7, 31.62], [-1.5, 2.96, 30.3], [-4.46, 4.44, 30.29], [-0.77, 0.75, 28.96], [0.71, 3.68, 27.62], [-2.24, 5.18, 48.55], [-3.72, 2.22, 47.11], [-2.99, 7.4, 45.79], [-0.03, 5.92, 45.8], [-2.25, 5.18, 44.45], [-3.72, 2.22, 43.17], [-2.24, 5.18, 40.71], [-3.72, 2.22, 39.39], [-2.98, 7.4, 38.04], [-0.02, 5.92, 38.05], [-2.24, 5.18, 36.7], [-3.72, 2.22, 35.38], [-2.24, 5.18, 32.92], [-3.72, 2.22, 31.62], [-2.98, 7.4, 30.28], [-0.02, 5.92, 30.28], [-2.24, 5.18, 28.96], [-3.72, 2.24, 27.62]], "largest_force_eV_per_A": 0.005}, "run_times": ["structure search with the learned potential PET-MAD and D3 (126 atoms): 239 s on 16 vCPUs (AMD EPYC).", "r²SCAN+rVV10 potentials and edges of a bulk crystal in our DFT code, 2 runs (2 to 6 atoms): 5 to 6 s each on 16 vCPUs (Intel Xeon).", "HSE06 band edges of a bulk crystal in our DFT code, 2 runs (2 to 6 atoms): 4 to 8 s each on 16 vCPUs (AMD EPYC).", "r²SCAN+rVV10 relaxation of a slab in our DFT code, 3 runs (36 to 126 atoms): 49 to 751 s each on 16 vCPUs (AMD EPYC).", "r²SCAN+rVV10 single point of a slab in our DFT code, 3 runs (36 to 126 atoms): 34 to 228 s each on 16 vCPUs (Intel Xeon)."]}